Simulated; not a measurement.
{"property": "nucleation of a metal on a surface: a small cluster, flat against heaped", "metal": "Cu", "atoms": 5, "substrate": "monolayer MoSe₂", "series": ["Cu clusters on monolayer MoSe₂, by the number of atoms", "Clusters of 5 atoms on monolayer MoSe₂, by the metal", "Clusters of 5 Cu atoms, by the substrate"], "slab": "It's one free-standing layer. Its cell has 48 atoms.", "method": "Plane-wave PAW DFT, with a dipole correction, a 2×2 k-mesh and 0.03 eV of Gaussian smearing, from which the energies are extrapolated to none. r²SCAN+rVV10 (cutoff 450 eV) chose the structures. PBEsol (420 eV) and rev-vdW-DF2 (420 eV) relaxed those again wherever they give a value, with no wider search. Each of these has its own lattice constant. In the DFT code each final energy had a search for lower electronic states with collinear spins, which doesn't try every magnetic order. There is no spin–orbit, zero-point or thermal term, and no vibrations were calculated. The free atom is in each method's lowest state, which needn't be the real atom's.", "search": "The learned potentials PET-MAD-S v1.6.0 and PET-OMat-S v1.0.0 (with D3) and a third one relaxed 470 random, grown and altered starts, and any that split or came within 4.3 Å of its periodic image was dropped. r²SCAN+rVV10 at 450 eV on a 1×1 k-mesh shifted off Γ began to relax 18 of their low structures, and went on with 8, of which 4 had the full settings. A potential also chose some of the relaxations' steps, but every structure here ends on DFT's own forces (at most 0.06 eV/Å, or 0.08 in the other relaxed methods).", "definitions": "A cluster is heaped if an atom sits on top of others, or stands over 1.2 Å above one and clearly further from the slab, so an upright one counts. Any other is called flat, and can be tilted, puckered or even three-dimensional. Either may be a saddle. One under which a bond of the slab has parted counts apart, as reacted. Reactions, alloying and defects weren't searched for. But for their difference, the energies are of the lower of flat and heaped, and a positive binding is a gain.", "known_errors": "This method missed our own marks against measurements. In r²SCAN+rVV10, dimers' binding on metals had a median error of 47% (0.09 eV; always guessing the measured median gives 34%), too strong in 6 of 14, with the right sign in 10 of 11 changes over 0.1 eV. Lone atoms' binding, nearly all on metals, had a median error of 26% (0.53 eV; always guessing the measured median gives 15%), too strong in 21 of 26, with the right sign in 48 of 62 changes over 0.1 eV. Whether the flat cluster of six is the lower gave the observed wetting in 50 of 59 pairs, and wrongly said 'wets' in 9 and 'does not wet' in 0, while guessing that metals alone are wetted gets 50. No nitride, silica or passivated face was among these. A search of twice the effort from another seed, on 25 random pairs of this sort, ended over 0.1 eV lower for 8 of 129 structures and as much higher for 1 (by at most 1.2 eV, or 11% of that one's binding against free atoms). It found 6 forms that the first hadn't, and missed 3. With a denser mesh (and a metal one layer thicker) or a wider sheet, the binding per atom of 12 clusters of four against free atoms moved by at most 0.09 eV (2%). Heaped less flat moved by at most 0.11 eV (10% of its mean size), but for one case whose new search missed the lowest heap, by 2.0 eV.", "energies_eV": {"heaped less flat, for the whole cluster (positive if flat is lower)": {"r²SCAN+rVV10": 0.01, "PBEsol": 0.06, "rev-vdW-DF2": 0.06}, "binding per atom, against lone adatoms": {"r²SCAN+rVV10": 0.82, "PBEsol": 0.82, "rev-vdW-DF2": 0.88}, "binding of the last atom, against a lone adatom": {"r²SCAN+rVV10": 1.3, "PBEsol": 1.32, "rev-vdW-DF2": 1.32}, "energy per atom over the bulk metal": {"r²SCAN+rVV10": 1.7, "PBEsol": 1.63, "rev-vdW-DF2": 1.47}, "binding per atom, against free atoms": {"r²SCAN+rVV10": 2.44, "PBEsol": 2.45, "rev-vdW-DF2": 2.13}, "binding against two clusters, of 3 and 2 atoms": {"r²SCAN+rVV10": 1.81, "PBEsol": 1.67, "rev-vdW-DF2": 1.59}}, "agreement_on_the_sign": {"heaped less flat, for the whole cluster (positive if flat is lower)": "too close to tell, as a value is within 0.05 eV of zero", "binding per atom, against lone adatoms": "all 3 methods agree"}, "structures_in_r²SCAN+rVV10": {"surface_cell_ang": [[13.22, 0.0], [6.61, 11.44]], "flat": {"shape": "three-dimensional", "raised_atoms": 0, "distances_between_neighbours_ang": [2.34, 2.34, 2.34, 2.34, 2.35, 2.35, 2.41], "each_atom's_nearest_in_the_slab_ang": ["Se 2.37", "Se 2.87", "Se 2.35", "Se 2.35", "Se 2.37"], "heights_over_the_clean_slab's_highest_atom_but_H_ang": [2.09, 2.87, 2.21, 2.21, 2.09], "largest_move_of_a_slab_atom_but_H_ang": 0.03, "bader_charge_e": 0.43, "atoms'_Hirshfeld_moments_muB": [-0.1, -0.2, -0.1, -0.1, -0.1], "moment_of_the_cell_muB": -1.0, "highest_filled_and_lowest_empty_level_on_the_mesh_from_the_vacuum_eV": [-4.4, -4.19], "binding_within_the_cluster_lifted_off_and_frozen_eV": 9.16, "binding_of_that_frozen_cluster_to_the_slab_eV": 3.04, "distance_to_its_periodic_image_ang": 8.8, "atoms_from_its_middle_ang": ["Cu 2.20 0.90 -0.20", "Cu 0.00 0.66 0.57", "Cu 1.20 -1.23 -0.08", "Cu -1.21 -1.23 -0.08", "Cu -2.20 0.90 -0.21"], "nearest_slab_atoms_ang": ["Se 1.65 -1.91 -2.29", "Se -1.66 -1.91 -2.29", "Se 3.30 0.99 -2.30", "Se -3.30 0.99 -2.30", "Se 0.00 1.00 -2.28"]}, "heaped": {"shape": "three-dimensional", "raised_atoms": 1, "distances_between_neighbours_ang": [2.25, 2.25, 2.38, 2.38, 2.38, 2.38, 2.51, 2.55, 2.63], "each_atom's_nearest_in_the_slab_ang": ["Se 2.25", "Se 2.55", "Se 4.38", "Se 2.51", "Se 2.25"], "heights_over_the_clean_slab's_highest_atom_but_H_ang": [2.16, 2.41, 3.99, 2.41, 2.16], "largest_move_of_a_slab_atom_but_H_ang": 0.06, "bader_charge_e": 0.38, "atoms'_Hirshfeld_moments_muB": [0.2, 0.0, 0.1, 0.1, 0.2], "moment_of_the_cell_muB": 1.0, "highest_filled_and_lowest_empty_level_on_the_mesh_from_the_vacuum_eV": [-4.06, -3.79], "binding_within_the_cluster_lifted_off_and_frozen_eV": 9.06, "binding_of_that_frozen_cluster_to_the_slab_eV": 3.13, "distance_to_its_periodic_image_ang": 10.0, "atoms_from_its_middle_ang": ["Cu -0.65 1.14 -0.46", "Cu 1.71 0.99 -0.22", "Cu -0.02 -0.01 1.37", "Cu -1.70 -0.98 -0.22", "Cu 0.66 -1.13 -0.46"], "nearest_slab_atoms_ang": ["Se -0.80 1.47 -2.68", "Se 0.88 -1.43 -2.68", "Se -2.43 -1.41 -2.59", "Se 2.49 1.44 -2.60"]}}, "lone_adatom": {"binding_against_the_free_atom_eV": {"r²SCAN+rVV10": 1.62, "PBEsol": 1.63, "rev-vdW-DF2": 1.25}, "in_r²SCAN+rVV10": {"each_atom's_nearest_in_the_slab_ang": ["Se 2.34, Se 2.34, Se 2.34"], "heights_over_the_clean_slab's_highest_atom_but_H_ang": [1.27], "largest_move_of_a_slab_atom_but_H_ang": 0.1, "bader_charge_e": 0.3, "atoms'_Hirshfeld_moments_muB": [0.3], "moment_of_the_cell_muB": 1.0, "highest_filled_and_lowest_empty_level_on_the_mesh_from_the_vacuum_eV": [-4.26, -3.81]}}, "free_atom's_unpaired_electrons": {"r²SCAN+rVV10": 1.0, "PBEsol": 1.0, "rev-vdW-DF2": 1.0, "HSE06+D3(BJ)": 1.0}, "bulk_metal_cohesive_energy_eV": {"r²SCAN+rVV10": 4.14, "PBEsol": 4.08, "rev-vdW-DF2": 3.6}, "clean_slab_in_r²SCAN+rVV10": {"band_edges_from_the_vacuum_on_a_3x3_mesh_through_Gamma_eV": [-5.58, -4.01]}, "other_runs": "Those of the lone adatom, the clean slab and the other references are in this pair's record of two atoms, and each smaller cluster's in its own.", "run_times": ["relaxations with a learned potential, and not DFT, 5 runs (53 atoms): 1 to 22 s each on one shared H100.", "search for a cluster's structures on the learned potential PET-MAD-S v1.6.0 (53 atoms): 167 s on 8 vCPUs (Intel Xeon).", "search for a cluster's structures on the learned potential PET-OMat-S v1.0.0 (53 atoms): 175 s on 8 vCPUs (Intel Xeon).", "r²SCAN+rVV10 points of a first look at a cluster, in the DFT code, 6 runs (53 atoms): 84 to 355 s each on 8 vCPUs (AMD EPYC, AMD EPYC 9755, Intel Xeon).", "r²SCAN+rVV10 points of a first look at a cluster (first steps chosen on PET-MAD-S v1.6.0, corrected to them), in the DFT code, 8 runs (53 atoms): 119 to 339 s each on 8 vCPUs (AMD EPYC, AMD EPYC 9755, Intel Xeon).", "r²SCAN+rVV10 points of a first look at a cluster (first steps chosen on PET-OMat-S v1.0.0, corrected to them), in the DFT code, 4 runs (53 atoms): 132 to 171 s each on 8 vCPUs (AMD EPYC, Intel Xeon).", "r²SCAN+rVV10 points that relax a cluster (first steps chosen on PET-MAD-S v1.6.0, corrected to them), in the DFT code, 4 runs (53 atoms): 95 to 285 s each on 8 vCPUs (AMD EPYC, AMD EPYC 9755, Intel Xeon).", "r²SCAN+rVV10 points that relax a cluster, in the DFT code, 4 runs (53 atoms): 116 to 632 s each on 8 vCPUs (AMD EPYC, Intel Xeon).", "r²SCAN+rVV10 points that relax a cluster, with the search for lower states (first steps chosen on PET-MAD-S v1.6.0, corrected to them), in the DFT code, 3 runs (53 atoms): 401 to 780 s each on 16 vCPUs (AMD EPYC).", "r²SCAN+rVV10 points that relax a cluster, with the search for lower states, in the DFT code (53 atoms): 703 s on 16 vCPUs (AMD EPYC).", "PBEsol points that relax a cluster, with the search for lower states (first steps chosen on PET-MAD-S v1.6.0, corrected to them), in the DFT code, 2 runs (53 atoms): 205 to 489 s each on 16 vCPUs (AMD EPYC, AMD EPYC 9755).", "rev-vdW-DF2 points that relax a cluster, with the search for lower states (first steps chosen on PET-MAD-S v1.6.0, corrected to them), in the DFT code, 2 runs (53 atoms): 382 to 461 s each on 16 vCPUs (AMD EPYC 9755, Intel Xeon).", "r²SCAN+rVV10 single points of a cluster lifted off its slab, with the search for lower states, in the DFT code, 2 runs (5 atoms): 60 to 151 s each on 8 vCPUs (AMD EPYC, Intel Xeon)."]}